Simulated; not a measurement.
{"material": "P4/nmm SnO(001) on P-3m1 SnSe₂(0001)", "family": "junctions of semiconductors and insulators", "design": {"substrate": "SnSe2", "film": "SnO", "fit": 1}, "method": "One abrupt interface between two stoichiometric slabs in vacuum, at 0 K, with the film strained to the substrate. Each crystal was relaxed beforehand in r²SCAN+rVV10 in VASP. The learned potential PET-MAD ranked its faces and endings, and with D3 chose the arrangement, and but for a ferromagnet set the film's thinning and inner displacements and each slab's far face, which DFT holds as they are. r²SCAN+rVV10 in our DFT code (PAW, 480 eV, dipole correction) relaxed up to 6 Å on each side of the interface, and the same atoms of each slab alone, for up to three pairs of endings. The values are those of the pair with the highest work of separation less what its two cuts cost in the potential. Band edges are those of the unstrained bulk crystals in HSE06, plus any spin–orbit shift from r²SCAN in VASP, lined up by the atoms' potentials in each slab's middle, and followed to the interface along any field there.", "check_against_measurements": {"summary": "The valence offsets were compared with published measurements on 103 pairs, whatever face was measured, and the conduction offsets on 40, many of them derived from measured gaps. They were 0.91 and 0.93 eV off (root mean square). Half of the valence offsets were within 0.38 eV, but 19 missed by over 1 eV, and the worst by 3.9 eV. Sorted afterwards, those with a face that is said to be made neutral by a partly filled plane, or with a warning of a field, did no better than predicting no change, and those with a gap of over 6 eV were about 1.2 eV off. The work and the dipole are unchecked. About a fifth of the library was added after this comparison: most of its magnets, ordered alloys and semimetals, every crystal of over 24 atoms, and those with Pr, Nd or a noble gas.", "properties": {"valence offset": {"bar": "missed, with a mean error in a change of 0.92 eV, against a bar of 0.35 and 1.76 for predicting no change", "least_change_taken_as_resolved": "0.95 eV"}, "conduction offset": {"bar": "missed, with a mean error in a change of 0.70 eV, against a bar of 0.35 and 1.42 for predicting no change", "least_change_taken_as_resolved": "0.95 eV"}}}, "warnings": ["Nothing tests whether the two crystals would react, or whether this interface could be grown. Other faces, endings or oxygen contents can give very different values."], "caution": "Some of these results are doubtful; see the notes after them.", "substrate": {"formula": "SnSe2", "space_group": "P-3m1", "lattice_lengths_A": [3.835, 3.835, 6.22], "face": "(0001)", "cells_in_the_ending": 1, "outer_planes_before_relaxing": "Se, Sn at 1.6 Å", "hse06_gap_eV": 1.27, "spin_orbit_coupling_included": true, "bare_ionisation_energy_eV": 6.46, "bare_electron_affinity_eV": 5.19}, "film": {"formula": "SnO", "space_group": "P4/nmm", "lattice_lengths_A": [3.797, 3.797, 4.771], "face": "(001)", "cells_in_the_ending": 1, "outer_planes_before_relaxing": "Sn, O₂ at 1.2 Å, Sn at 2.3 Å", "hse06_gap_eV": 0.24, "spin_orbit_coupling_included": true, "bare_ionisation_energy_eV": 4.28, "bare_electron_affinity_eV": 4.04}, "fit": "5 cells of SnO(001) on 6 of SnSe₂(0001), with [100] along [11-20], in 76.4 Å² and 172 atoms; the film is strained by +4.9% and +1.0% in the plane and −0.6% along its normal", "values": {"valence_offset_eV": 1.22, "conduction_offset_eV": 0.2, "work_of_separation_J_per_m2": 0.23, "shortest_distance_across_A": 3.74, "interface_dipole_eV": -0.95, "alignment": "staggered (type II), with the lower conduction edge in SnSe₂ and the higher valence edge in SnO"}, "standard_errors": {"valence_offset_eV": 0.2, "conduction_offset_eV": 0.2}, "definitions": {"valence_offset_eV": "The film's valence edge less the substrate's.", "conduction_offset_eV": "The film's conduction edge less the substrate's.", "work_of_separation_J_per_m2": "The energy to part the interface into two relaxed slabs, with the film still strained.", "shortest_distance_across_A": "The shortest distance between an atom of the substrate and one of the film.", "interface_dipole_eV": "How far joining raises the film's levels against the substrate's, from where a common vacuum level puts them.", "standard_errors": "Rough allowances for tied endings, a field in a slab or charge in r²SCAN's bands. They aren't statistical, and leave out the method's own error."}, "search": ["the learned potential PET-MAD, with D3's dispersion, relaxed 32 placings, and has a work of separation of 0.23 J/m² for this one", "SnSe₂ ends, before relaxing and in one cell of its face, in Se, Sn at 1.6 Å", "SnO ends, before relaxing and in one cell of its face, in Sn, O₂ at 1.2 Å, Sn at 2.3 Å"], "other_endings": [], "bonding": "shortest distance across 3.74 Å (Sn–Se, the film's atom first); contacts within 1.17 times their covalent radii and 0.7 Å of both atoms' shortest: none", "structure": {"cell_A": [[3.834, 0.0, 0.0], [0.0, 19.925, 0.0], [0.0, 0.0, 60.48]], "symbols": "Se Sn Se Se Sn Se Se Sn Se Se Sn Se Se Sn Se Se Sn Se Se Sn Se Se Sn Se Se Sn Se Se Sn Se Se Sn Se Se Sn Se Se Sn Se Se Sn Se Se Sn Se Se Sn Se Se Sn Se Se Sn Se Se Sn Se Se Sn Se Se Sn Se Se Sn Se Se Sn Se Se Sn Se Sn O O Sn Sn O O Sn Sn O O Sn Sn O O Sn Sn O O Sn Sn O O Sn Sn O O Sn Sn O O Sn Sn O O Sn Sn O O Sn Sn O O Sn Sn O O Sn Sn O O Sn Sn O O Sn Sn O O Sn Sn O O Sn Sn O O Sn Sn O O Sn Sn O O Sn Sn O O Sn Sn O O Sn Sn O O Sn Sn O O Sn Sn O O Sn Sn O O Sn", "substrate_atoms": 72, "positions_from_the_learned_potential_A": [[1.92, 1.11, 6.86], [0.01, 0.0, 8.43], [0.0, 2.22, 10.0], [1.92, 1.11, 13.03], [0.0, 0.0, 14.61], [3.83, 2.21, 16.18], [1.92, 1.11, 19.25], [0.0, 0.0, 20.83], [3.83, 2.21, 22.4], [1.91, 1.12, 25.36], [3.83, 19.9, 26.9], [3.81, 2.15, 28.51], [0.01, 4.43, 6.86], [1.93, 3.32, 8.43], [1.92, 5.54, 10.0], [0.0, 4.43, 13.03], [1.92, 3.32, 14.61], [1.92, 5.53, 16.18], [0.0, 4.43, 19.25], [1.92, 3.32, 20.83], [1.92, 5.53, 22.4], [3.83, 4.46, 25.45], [1.91, 3.3, 26.96], [1.93, 5.46, 28.65], [1.92, 7.75, 6.86], [0.01, 6.64, 8.43], [0.0, 8.86, 10.0], [1.92, 7.75, 13.03], [0.0, 6.64, 14.61], [0.0, 8.86, 16.18], [1.92, 7.75, 19.25], [0.0, 6.64, 20.83], [0.0, 8.86, 22.4], [1.92, 7.74, 25.54], [0.01, 6.62, 27.09], [0.0, 8.83, 28.67], [0.01, 11.07, 6.86], [1.93, 9.97, 8.43], [1.92, 12.18, 10.0], [0.0, 11.07, 13.03], [1.92, 9.96, 14.61], [1.92, 12.18, 16.18], [0.0, 11.07, 19.25], [1.92, 9.96, 20.83], [1.92, 12.18, 22.4], [0.01, 11.04, 25.52], [1.93, 9.95, 27.09], [1.93, 12.2, 28.65], [1.92, 14.4, 6.86], [0.01, 13.29, 8.43], [0.0, 15.5, 10.0], [1.92, 14.39, 13.03], [0.0, 13.28, 14.61], [3.83, 15.5, 16.18], [1.92, 14.39, 19.25], [0.0, 13.28, 20.83], [3.83, 15.5, 22.4], [1.91, 14.33, 25.44], [0.0, 13.27, 27.04], [3.81, 15.54, 28.52], [0.01, 17.72, 6.86], [1.93, 16.61, 8.43], [1.92, 18.82, 10.0], [3.83, 17.71, 13.03], [1.92, 16.6, 14.61], [1.92, 18.82, 16.18], [3.83, 17.71, 19.25], [1.92, 16.6, 20.83], [1.92, 18.82, 22.4], [0.0, 17.7, 25.34], [1.91, 16.6, 26.9], [1.93, 18.81, 28.49], [2.32, 0.8, 53.62], [2.31, 2.79, 52.53], [0.4, 0.8, 52.47], [0.4, 2.79, 51.38], [2.32, 0.8, 48.73], [2.32, 2.79, 47.64], [0.4, 0.8, 47.58], [0.4, 2.79, 46.49], [2.32, 0.8, 43.99], [2.32, 2.79, 42.9], [0.4, 0.8, 42.84], [0.4, 2.79, 41.75], [2.32, 0.8, 39.24], [2.32, 2.79, 38.16], [0.4, 0.8, 38.1], [0.4, 2.79, 37.01], [2.32, 0.81, 34.35], [2.32, 2.81, 33.32], [0.4, 0.81, 33.23], [0.41, 2.82, 32.14], [2.32, 16.74, 53.62], [2.31, 18.73, 52.53], [0.4, 16.74, 52.47], [0.4, 18.73, 51.38], [2.32, 16.74, 48.73], [2.32, 18.73, 47.64], [0.4, 16.74, 47.58], [0.4, 18.73, 46.49], [2.32, 16.74, 43.99], [2.32, 18.73, 42.9], [0.4, 16.74, 42.84], [0.4, 18.73, 41.75], [2.32, 16.74, 39.24], [2.32, 18.73, 38.16], [0.4, 16.74, 38.1], [0.4, 18.73, 37.01], [2.32, 16.75, 34.35], [2.31, 18.74, 33.28], [0.4, 16.75, 33.23], [0.39, 18.74, 32.1], [2.32, 12.76, 53.62], [2.31, 14.75, 52.53], [0.4, 12.76, 52.47], [0.4, 14.75, 51.38], [2.32, 12.75, 48.73], [2.32, 14.74, 47.64], [0.4, 12.75, 47.58], [0.4, 14.75, 46.49], [2.32, 12.75, 43.99], [2.32, 14.74, 42.9], [0.4, 12.75, 42.84], [0.4, 14.75, 41.75], [2.32, 12.75, 39.24], [2.32, 14.74, 38.16], [0.4, 12.75, 38.1], [0.4, 14.75, 37.01], [2.32, 12.74, 34.37], [2.32, 14.74, 33.32], [0.4, 12.75, 33.25], [0.41, 14.73, 32.14], [2.32, 8.77, 53.62], [2.31, 10.76, 52.53], [0.4, 8.77, 52.47], [0.4, 10.76, 51.38], [2.32, 8.77, 48.73], [2.32, 10.76, 47.64], [0.4, 8.77, 47.58], [0.4, 10.76, 46.49], [2.32, 8.77, 43.99], [2.32, 10.76, 42.9], [0.4, 8.77, 42.84], [0.4, 10.76, 41.75], [2.32, 8.77, 39.24], [2.32, 10.76, 38.16], [0.4, 8.77, 38.1], [0.4, 10.76, 37.01], [2.32, 8.78, 34.32], [2.31, 10.77, 33.27], [0.4, 8.78, 33.19], [0.4, 10.78, 32.09], [2.32, 4.79, 53.62], [2.31, 6.78, 52.53], [0.4, 4.79, 52.47], [0.4, 6.78, 51.38], [2.32, 4.78, 48.73], [2.32, 6.77, 47.64], [0.4, 4.78, 47.58], [0.4, 6.78, 46.49], [2.32, 4.78, 43.99], [2.32, 6.77, 42.9], [0.4, 4.78, 42.84], [0.4, 6.78, 41.75], [2.32, 4.78, 39.24], [2.32, 6.77, 38.16], [0.4, 4.78, 38.1], [0.4, 6.78, 37.01], [2.32, 4.82, 34.36], [2.31, 6.79, 33.27], [0.4, 4.81, 33.25], [0.39, 6.78, 32.09]], "relaxed_positions_A": [[1.92, 1.11, 6.86], [0.01, 0.0, 8.43], [0.0, 2.22, 10.0], [1.92, 1.11, 13.03], [0.0, 0.0, 14.61], [3.83, 2.21, 16.18], [1.92, 1.11, 19.25], [0.0, 0.0, 20.83], [3.83, 2.21, 22.4], [1.9, 1.13, 25.34], [3.82, 19.91, 26.88], [3.81, 2.14, 28.52], [0.01, 4.43, 6.86], [1.93, 3.32, 8.43], [1.92, 5.54, 10.0], [0.0, 4.43, 13.03], [1.92, 3.32, 14.61], [1.92, 5.53, 16.18], [0.0, 4.43, 19.25], [1.92, 3.32, 20.83], [1.92, 5.53, 22.4], [3.83, 4.48, 25.48], [1.9, 3.3, 26.98], [1.92, 5.44, 28.7], [1.92, 7.75, 6.86], [0.01, 6.64, 8.43], [0.0, 8.86, 10.0], [1.92, 7.75, 13.03], [0.0, 6.64, 14.61], [0.0, 8.86, 16.18], [1.92, 7.75, 19.25], [0.0, 6.64, 20.83], [0.0, 8.86, 22.4], [1.91, 7.75, 25.61], [-0.01, 6.62, 27.17], [-0.02, 8.84, 28.76], [0.01, 11.07, 6.86], [1.93, 9.97, 8.43], [1.92, 12.18, 10.0], [0.0, 11.07, 13.03], [1.92, 9.96, 14.61], [1.92, 12.18, 16.18], [0.0, 11.07, 19.25], [1.92, 9.96, 20.83], [1.92, 12.18, 22.4], [-0.01, 11.04, 25.59], [1.91, 9.96, 27.18], [1.92, 12.23, 28.72], [1.92, 14.4, 6.86], [0.01, 13.29, 8.43], [0.0, 15.5, 10.0], [1.92, 14.39, 13.03], [0.0, 13.28, 14.61], [3.83, 15.5, 16.18], [1.92, 14.39, 19.25], [0.0, 13.28, 20.83], [3.83, 15.5, 22.4], [1.9, 14.32, 25.46], [-0.01, 13.29, 27.09], [3.8, 15.59, 28.54], [0.01, 17.72, 6.86], [1.93, 16.61, 8.43], [1.92, 18.82, 10.0], [3.83, 17.71, 13.03], [1.92, 16.6, 14.61], [1.92, 18.82, 16.18], [3.83, 17.71, 19.25], [1.92, 16.6, 20.83], [1.92, 18.82, 22.4], [-0.01, 17.7, 25.32], [1.9, 16.61, 26.9], [1.92, 18.83, 28.47], [2.32, 0.81, 53.44], [2.32, 2.8, 52.35], [0.41, 0.81, 52.29], [0.41, 2.8, 51.2], [2.33, 0.81, 48.55], [2.33, 2.8, 47.46], [0.41, 0.81, 47.4], [0.41, 2.8, 46.32], [2.33, 0.81, 43.81], [2.33, 2.8, 42.72], [0.41, 0.81, 42.66], [0.41, 2.8, 41.57], [2.33, 0.81, 39.06], [2.33, 2.8, 37.98], [0.41, 0.81, 37.92], [0.41, 2.8, 36.83], [2.33, 0.8, 34.36], [2.33, 2.82, 33.32], [0.41, 0.81, 33.22], [0.42, 2.83, 32.16], [2.32, 16.75, 53.44], [2.32, 18.74, 52.35], [0.41, 16.75, 52.29], [0.41, 18.74, 51.2], [2.33, 16.75, 48.55], [2.33, 18.74, 47.46], [0.41, 16.75, 47.4], [0.41, 18.74, 46.32], [2.33, 16.75, 43.81], [2.33, 18.74, 42.72], [0.41, 16.75, 42.66], [0.41, 18.74, 41.57], [2.33, 16.75, 39.06], [2.33, 18.74, 37.98], [0.41, 16.75, 37.92], [0.41, 18.74, 36.83], [2.33, 16.75, 34.35], [2.32, 18.74, 33.27], [0.41, 16.74, 33.21], [0.4, 18.73, 32.11], [2.32, 12.76, 53.44], [2.32, 14.76, 52.35], [0.41, 12.76, 52.29], [0.41, 14.76, 51.2], [2.33, 12.76, 48.55], [2.33, 14.75, 47.46], [0.41, 12.76, 47.4], [0.41, 14.75, 46.32], [2.33, 12.76, 43.81], [2.33, 14.75, 42.72], [0.41, 12.76, 42.66], [0.41, 14.75, 41.57], [2.33, 12.76, 39.06], [2.33, 14.75, 37.98], [0.41, 12.76, 37.92], [0.41, 14.75, 36.83], [2.33, 12.74, 34.39], [2.33, 14.73, 33.32], [0.41, 12.74, 33.27], [0.42, 14.71, 32.16], [2.32, 8.78, 53.44], [2.32, 10.77, 52.35], [0.41, 8.78, 52.29], [0.41, 10.77, 51.2], [2.33, 8.78, 48.55], [2.33, 10.77, 47.46], [0.41, 8.78, 47.4], [0.41, 10.77, 46.32], [2.33, 8.78, 43.81], [2.33, 10.77, 42.72], [0.41, 8.78, 42.66], [0.41, 10.77, 41.57], [2.33, 8.78, 39.06], [2.33, 10.77, 37.98], [0.41, 8.78, 37.92], [0.41, 10.77, 36.83], [2.32, 8.78, 34.35], [2.32, 10.77, 33.29], [0.41, 8.78, 33.21], [0.4, 10.78, 32.13], [2.32, 4.79, 53.44], [2.32, 6.79, 52.35], [0.41, 4.79, 52.29], [0.41, 6.79, 51.2], [2.33, 4.79, 48.55], [2.33, 6.78, 47.46], [0.41, 4.79, 47.4], [0.41, 6.78, 46.32], [2.33, 4.79, 43.81], [2.33, 6.78, 42.72], [0.41, 4.79, 42.66], [0.41, 6.78, 41.57], [2.33, 4.79, 39.06], [2.33, 6.78, 37.98], [0.41, 4.79, 37.92], [0.41, 6.78, 36.83], [2.33, 4.82, 34.39], [2.32, 6.79, 33.29], [0.41, 4.81, 33.26], [0.41, 6.78, 32.13]], "largest_force_eV_per_A": 0.041}, "notes_on_the_results": {"warnings": ["r²SCAN all but closes SnO's gap, so its edges are less sure.", "In r²SCAN's narrower gaps the two crystals' bands overlap, so charge that passes between them may make the offsets too small."]}, "run_times": ["structure search with the learned potential PET-MAD and D3 (172 atoms): 431 s on 16 vCPUs (Intel Xeon).", "r²SCAN+rVV10 potentials and edges of a bulk crystal in our DFT code, 2 runs (3 to 4 atoms): 5 to 7 s each on 16 vCPUs (Intel Xeon).", "HSE06 band edges of a bulk crystal in our DFT code, 2 runs (3 to 4 atoms): 6 to 8 s each on 16 vCPUs (AMD EPYC).", "r²SCAN+rVV10 relaxation of a slab in our DFT code, 3 runs (72 to 172 atoms): 50 to 1,357 s each on 16 vCPUs (AMD EPYC, Intel Xeon).", "r²SCAN+rVV10 single point of a slab in our DFT code (172 atoms): 247 s on 60 vCPUs (AMD EPYC).", "r²SCAN+rVV10 single point of a slab in our DFT code, 2 runs (72 to 100 atoms): 57 to 219 s each on 16 vCPUs (AMD EPYC, Intel Xeon)."]}